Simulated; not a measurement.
{"formula": "K2Al(IO3)6", "space_group": "R-3", "property": "plasma frequency and Fermi velocity", "method": {"name": "r²SCAN", "program": "The DFT code and BoltzTraP2 26.3.1", "known_error": "In our tests on 28 metals, its plasma frequencies missed the measured ones by 13% in the median and were mostly too high, most of all in the magnets Fe and FeSn, at 1.7 and 2.6 times the measured."}, "notes": ["BoltzTraP2 interpolated the bands from 342 irreducible k-points. The sums over the Fermi surface are at 300 K, without spin–orbit coupling. The plasma frequency is Drude's, unscreened. All electrons are taken to have one mean free path λ, which isn't calculated. Correlations that make electrons heavier are left out.", "These are the figures of the magnetic order that is given, and can change much with that order.", "The remaining notes are on the crystal's structure and ground state.", "Without a U, r²SCAN can turn an insulating oxide or halide with moments into a metal.", "r²SCAN can give a metal moments that are too large, or that the real one lacks, and can choose the wrong order."], "caution": "The crystal's structure or ground state is in some doubt; see the notes after the results.", "values": {"plasma_frequency_eV": 0.47, "rms_fermi_velocity_1e5_m_per_s": 0.7, "resistivity_times_mean_free_path_1e-16_ohm_m2": 184, "lowest_plasma_frequency_eV": 0.33, "highest_plasma_frequency_eV": 0.52, "resistivity_times_mean_free_path_along_best_axis_1e-16_ohm_m2": 156, "resistivity_times_mean_free_path_along_worst_axis_1e-16_ohm_m2": 285, "spin_polarisation_of_current_percent": -70}, "structure": {"cell": {"a": 11.211, "c": 11.182}, "sites": [["K", "6c", 0, 0, 0.3252], ["Al", "3a", 0, 0, 0], ["I", "18f", 0.023, 0.4093, 0.775], ["O", "18f", 0.0473, 0.5689, 0.3654], ["O", "18f", 0.0661, 0.5414, 0.1194], ["O", "18f", 0.0682, 0.1541, 0.1046]], "relaxed_in": "r²SCAN", "starting_structure": "a guess, made by putting other elements into another crystal's structure, and relaxing or resizing it with learned potentials"}, "ground_state": {"method": "r²SCAN", "program": "dft", "energy_above_hull_meV_per_atom": 18, "magnetic_order": "ferromagnetic", "kind_of_order_is_decided_in_this_method": false}, "notes_on_the_results": {"notes": ["The plasma frequency is 0.52 eV in the ab plane and 0.33 along c, with a root mean square of 0.47.", "The resistivity times λ is 156 × 10⁻¹⁶ Ω m² in the ab plane and 285 along c, with a harmonic mean of 184.", "The mean plasma frequency is 0.18 eV for the majority spin and 0.43 eV for the minority spin, which add in squares. In these sums the two spins have 0.11 and 0.14 states per eV and atom, with root-mean-square velocities of 0.40 and 0.88 × 10⁵ m/s. With one relaxation time, the current's spin polarisation is 70%, in favour of the minority spin.", "The remaining notes are on the crystal's structure and ground state.", "The magnetic order is undecided, since no order with opposed spins was tried.", "The ground state's Fermi level lies about 0.1 eV below a gap of about 3.7 eV, with 1 hole between them for every 27 atoms. A functional without exact exchange, or a high symmetry, can spread out a carrier that the real crystal traps."]}, "run_times": {"this_property": ["r²SCAN single point with band energies, 5 runs (27 atoms, 250 k-points, spin-polarised): from 45 s to 3.3 min (both of those: bands at 320 k-points) on 16 vCPUs, summing to 9.6 min.", "BoltzTraP2, band interpolation and Boltzmann transport, 3 runs (27 atoms, 11 bands): from 3 s (96 irreducible k-points) to 5 s (342 irreducible k-points) on 4 vCPUs (AMD EPYC), summing to 12 s.", "Together these used 2.6 vCPU-hours."]}}